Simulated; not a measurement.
{"series": "N replaced by 3 X (2.6 per nm², or 1/4 for each (1×1) cell of the unreconstructed face), on bare cubic TaN(100)", "what_changes": "the halogen X", "about": "These values are gathered from the members' own records, and the series may have further members that aren't given here. A pair of members is compared in the methods that have both. The methods disagree on it if two put it in opposite orders, each by more than any stated margin, and it's otherwise too close to tell if one is within that margin. Signs are counted likewise. A percentage is null where the mean size is within the margin. Agreement between methods doesn't show that they're right.", "quantities": [{"quantity": "the mean energy of N(surface) + 3 HX(g) → 3 X(surface) + NH₃(g), in eV", "methods_and_checks": ["r²SCAN+rVV10, on the lowest structures that a search on learned potentials and DFT's relaxations found. A mean or a change counts from the starting surface. RPBE and rev-vdW-DF2 are single points on the r²SCAN+rVV10 structures and lattice, and of those only rev-vdW-DF2 has dispersion. The cell keeps the untreated lattice, so a modified layer can be strained. Energies have no zero-point, thermal or spin–orbit terms, and none is a barrier. These values haven't been checked against measurements. "], "members": [{"member": "F", "note": "The added atoms lie on the surface, and break none of its back bonds. Its own record lists a doubt.", "r²SCAN+rVV10": -4.78, "RPBE": -3.65, "rev-vdW-DF2": -4.02}, {"member": "Cl", "note": "The added atoms lie on the surface, and break none of its back bonds. Its own record lists a doubt.", "r²SCAN+rVV10": -4.7, "RPBE": -3.17, "rev-vdW-DF2": -4.09}], "agreement": {"margin": 0.03, "all methods": {"on_each_member's_sign": {"agree": 2, "disagree": 0}, "on_each_pair's_order": {"agree": 0, "disagree": 1}}, "RPBE against r²SCAN+rVV10": {"on_each_member's_sign": {"agree": 2, "disagree": 0}, "on_each_pair's_order": {"agree": 1, "disagree": 0}, "mean_difference": 1.33, "mean_absolute_difference_as_percent_of_the_mean_size": 28.1, "mean_absolute_difference_in_changes_between_members_as_percent_of_their_mean_size": 500.0}, "rev-vdW-DF2 against r²SCAN+rVV10": {"on_each_member's_sign": {"agree": 2, "disagree": 0}, "on_each_pair's_order": {"agree": 0, "disagree": 1}, "mean_difference": 0.685, "mean_absolute_difference_as_percent_of_the_mean_size": 14.5, "mean_absolute_difference_in_changes_between_members_as_percent_of_their_mean_size": 187.5}}}, {"quantity": "the change of the work function, in eV", "methods_and_checks": ["r²SCAN+rVV10, on the lowest structures that a search on learned potentials and DFT's relaxations found. A mean or a change counts from the starting surface. RPBE and rev-vdW-DF2 are single points on the r²SCAN+rVV10 structures and lattice, and of those only rev-vdW-DF2 has dispersion. The cell keeps the untreated lattice, so a modified layer can be strained. Energies have no zero-point, thermal or spin–orbit terms, and none is a barrier. These values haven't been checked against measurements. "], "members": [{"member": "F", "note": "Its own record lists a doubt.", "r²SCAN+rVV10": 2.27, "RPBE": 2.19, "rev-vdW-DF2": 2.04}, {"member": "Cl", "note": "Its own record lists a doubt.", "r²SCAN+rVV10": 2.47, "RPBE": 2.41, "rev-vdW-DF2": 2.15}], "agreement": {"margin": 0.03, "all methods": {"on_each_member's_sign": {"agree": 2, "disagree": 0}, "on_each_pair's_order": {"agree": 1, "disagree": 0}}, "RPBE against r²SCAN+rVV10": {"on_each_member's_sign": {"agree": 2, "disagree": 0}, "on_each_pair's_order": {"agree": 1, "disagree": 0}, "mean_difference": -0.07, "mean_absolute_difference_as_percent_of_the_mean_size": 3.0, "mean_absolute_difference_in_changes_between_members_as_percent_of_their_mean_size": 10.0}, "rev-vdW-DF2 against r²SCAN+rVV10": {"on_each_member's_sign": {"agree": 2, "disagree": 0}, "on_each_pair's_order": {"agree": 1, "disagree": 0}, "mean_difference": -0.275, "mean_absolute_difference_as_percent_of_the_mean_size": 11.6, "mean_absolute_difference_in_changes_between_members_as_percent_of_their_mean_size": 45.0}}}, {"quantity": "the energy to take off TaX(g), in eV", "methods_and_checks": ["r²SCAN+rVV10. Each value is one local removal from the lowest structure that a search found, with ligands from within 5 Å. What stays behind was only relaxed, so a value is an upper bound, and can jump by several eV between members with the atom that was within reach and how well its hole heals. All the methods share those structures, so their agreement doesn't make such a jump a trend in etching. None has been checked against a measurement. RPBE and rev-vdW-DF2 are single points on the r²SCAN+rVV10 structures and lattice, and of those only rev-vdW-DF2 has dispersion. The cell keeps the untreated lattice, so a modified layer can be strained. Energies have no zero-point, thermal or spin–orbit terms, and none is a barrier."], "members": [{"member": "F", "note": "Bonds cut: 6 Ta–N and 1 Ta–F. It had none of its 1 ligand, and took 1 from other atoms. Its own record lists a doubt.", "r²SCAN+rVV10": 7.27, "RPBE": 5.57, "rev-vdW-DF2": 7.15}, {"member": "Cl", "note": "Bonds cut: 4 Ta–N. It had 1 of its 1 ligand already. Its own record lists a doubt.", "r²SCAN+rVV10": 8.22, "RPBE": 6.29, "rev-vdW-DF2": 8.22}], "agreement": {"margin": 0.03, "all methods": {"on_each_member's_sign": {"agree": 2, "disagree": 0}, "on_each_pair's_order": {"agree": 1, "disagree": 0}}, "RPBE against r²SCAN+rVV10": {"on_each_member's_sign": {"agree": 2, "disagree": 0}, "on_each_pair's_order": {"agree": 1, "disagree": 0}, "mean_difference": -1.81, "mean_absolute_difference_as_percent_of_the_mean_size": 23.4, "mean_absolute_difference_in_changes_between_members_as_percent_of_their_mean_size": 24.2}, "rev-vdW-DF2 against r²SCAN+rVV10": {"on_each_member's_sign": {"agree": 2, "disagree": 0}, "on_each_pair's_order": {"agree": 1, "disagree": 0}, "mean_difference": -0.06, "mean_absolute_difference_as_percent_of_the_mean_size": 0.8, "mean_absolute_difference_in_changes_between_members_as_percent_of_their_mean_size": 12.6}}}, {"quantity": "the energy to take off TaX₅(g), in eV", "methods_and_checks": ["r²SCAN+rVV10. Each value is one local removal from the lowest structure that a search found, with ligands from within 5 Å. What stays behind was only relaxed, so a value is an upper bound, and can jump by several eV between members with the atom that was within reach and how well its hole heals. All the methods share those structures, so their agreement doesn't make such a jump a trend in etching. None has been checked against a measurement. RPBE and rev-vdW-DF2 are single points on the r²SCAN+rVV10 structures and lattice, and of those only rev-vdW-DF2 has dispersion. The cell keeps the untreated lattice, so a modified layer can be strained. Energies have no zero-point, thermal or spin–orbit terms, and none is a barrier."], "members": [{"member": "F", "note": "Bonds cut: 6 Ta–N and 9 Ta–F. It had none of its 5 ligands, and took 5 from other atoms. Its own record lists a doubt.", "r²SCAN+rVV10": 4.11, "RPBE": 0.93, "rev-vdW-DF2": 3.29}, {"member": "Cl", "note": "Bonds cut: 4 Ta–N and 6 Ta–Cl. It had 1 of its 5 ligands, and took 4 from other atoms. Its own record lists a doubt.", "r²SCAN+rVV10": 6.73, "RPBE": 3.39, "rev-vdW-DF2": 6.14}], "agreement": {"margin": 0.03, "all methods": {"on_each_member's_sign": {"agree": 2, "disagree": 0}, "on_each_pair's_order": {"agree": 1, "disagree": 0}}, "RPBE against r²SCAN+rVV10": {"on_each_member's_sign": {"agree": 2, "disagree": 0}, "on_each_pair's_order": {"agree": 1, "disagree": 0}, "mean_difference": -3.26, "mean_absolute_difference_as_percent_of_the_mean_size": 60.1, "mean_absolute_difference_in_changes_between_members_as_percent_of_their_mean_size": 6.1}, "rev-vdW-DF2 against r²SCAN+rVV10": {"on_each_member's_sign": {"agree": 2, "disagree": 0}, "on_each_pair's_order": {"agree": 1, "disagree": 0}, "mean_difference": -0.705, "mean_absolute_difference_as_percent_of_the_mean_size": 13.0, "mean_absolute_difference_in_changes_between_members_as_percent_of_their_mean_size": 8.8}}}]}